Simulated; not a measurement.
{"series": "Adsorption of SF6 on bare oxides", "what_changes": "the oxide", "about": "These values are gathered from the members' own records, and the series may have further members that aren't given here. A pair of members is compared in the methods that have both. The methods disagree on it if two put it in opposite orders, each by more than any stated margin, and it's otherwise too close to tell if one is within that margin. Signs are counted likewise. A percentage is null where the mean size is within the margin. Agreement between methods doesn't show that they're right.", "quantities": [{"quantity": "adsorption energy, in eV", "methods_and_checks": ["Plane-wave PAW DFT, with one adsorbate in a periodic slab's cell. A learned potential proposed the poses, r²SCAN+rVV10 relaxed the best, and the other functionals took its lowest structure, which they relaxed again on metals and left as it was elsewhere, so another form may be lower in them. Each value is for the lowest structure found in which the adsorbate stays whole, counted from the clean slab and the free adsorbate, and is negative for binding. A member that reacted in every start, or in effect in its lowest structure, is missing. Reactions weren't searched for and no barrier was calculated, so a member with no remark on a lower product may be only metastable too. Members can also differ in their cell, as each one's coverage shows, and unlike surfaces in their slab's thickness and in how fully they're ended."], "members": [{"member": "bare MgO(100)", "note": "0.7 per nm²; F partly bonded to the surface's Mg at 2.62 Å; its class is unchecked against measurements", "r²SCAN+rVV10": -0.28, "rev-vdW-DF2": -0.17, "RPBE-D3": -0.21, "HSE06-D3": -0.32, "ωB97M-V": -0.26}, {"member": "bare α-Al₂O₃(0001)", "note": "0.7 per nm²; F bonded to the surface's Al at 2.03 Å; its class is unchecked against measurements", "r²SCAN+rVV10": -0.47, "rev-vdW-DF2": -0.33, "RPBE-D3": -0.29, "HSE06-D3": -0.42, "ωB97M-V": -0.44}, {"member": "bare α-quartz SiO₂(0001), closed by siloxane bridges", "note": "0.7 per nm²; no bond to the surface; its class is unchecked against measurements", "r²SCAN+rVV10": -0.24, "rev-vdW-DF2": -0.18, "RPBE-D3": -0.19, "HSE06-D3": -0.22, "ωB97M-V": -0.24}, {"member": "bare anatase TiO₂(101)", "note": "0.9 per nm²; F bonded to the surface's Ti at 2.52 Å; its class is unchecked against measurements", "r²SCAN+rVV10": -0.36, "rev-vdW-DF2": -0.23, "RPBE-D3": -0.2, "HSE06-D3": -0.33, "ωB97M-V": -0.35}, {"member": "bare Cu₂O(111)", "note": "0.8 per nm²; no bond to the surface; counted from another form of the clean slab, 0.11 eV below its first in r²SCAN+rVV10; the search also met a lower product of a reaction, at -2.47 eV in r²SCAN+rVV10; that product may have a partly filled band, so its energy may depend more than usual on the coverage; its class is unchecked against measurements", "r²SCAN+rVV10": -0.36, "rev-vdW-DF2": -0.19, "RPBE-D3": -0.28, "HSE06-D3": -0.33, "ωB97M-V": -0.3}, {"member": "bare wurtzite ZnO(10-10)", "note": "0.7 per nm²; F partly bonded to the surface's Zn at 2.46 Å; its class is unchecked against measurements", "r²SCAN+rVV10": -0.39, "rev-vdW-DF2": -0.22, "RPBE-D3": -0.22, "HSE06-D3": -0.3, "ωB97M-V": -0.34}, {"member": "bare β-Ga₂O₃(010)", "note": "0.7 per nm²; F partly bonded to the surface's Ga at 2.46 Å; counted from a metastable form of the clean slab; its class is unchecked against measurements", "r²SCAN+rVV10": -0.47, "rev-vdW-DF2": -0.26, "RPBE-D3": -0.17, "HSE06-D3": -0.35, "ωB97M-V": -0.44}, {"member": "bare bixbyite Y₂O₃(111)", "note": "0.5 per nm²; F bonded to the surface's Y at 2.78 Å; the search also met a lower product of a reaction, at -1.75 eV in r²SCAN+rVV10; its class is unchecked against measurements", "r²SCAN+rVV10": -0.49, "rev-vdW-DF2": -0.35, "RPBE-D3": -0.28, "HSE06-D3": -0.45, "ωB97M-V": -0.46}, {"member": "bare monoclinic ZrO₂(-111)", "note": "0.8 per nm²; F bonded to the surface's Zr at 2.68 Å; its class is unchecked against measurements", "r²SCAN+rVV10": -0.44, "rev-vdW-DF2": -0.28, "RPBE-D3": -0.22, "HSE06-D3": -0.4, "ωB97M-V": -0.43}, {"member": "bare bixbyite In₂O₃(111)", "note": "0.6 per nm²; no bond to the surface; its class is unchecked against measurements", "r²SCAN+rVV10": -0.44, "rev-vdW-DF2": -0.26, "RPBE-D3": -0.26, "HSE06-D3": -0.36, "ωB97M-V": -0.42}, {"member": "bare rutile SnO₂(110)", "note": "0.8 per nm²; no bond to the surface; its class is unchecked against measurements", "r²SCAN+rVV10": -0.53, "rev-vdW-DF2": -0.33, "RPBE-D3": -0.25, "HSE06-D3": -0.45, "ωB97M-V": -0.55}, {"member": "bare hexagonal La₂O₃(0001)", "note": "0.8 per nm²; F bonded to the surface's La at 2.94 Å; the search also met a lower product of a reaction, at -1.48 eV in r²SCAN+rVV10; its class is unchecked against measurements", "r²SCAN+rVV10": -0.31, "rev-vdW-DF2": -0.21, "RPBE-D3": -0.2, "HSE06-D3": -0.34, "ωB97M-V": -0.3}, {"member": "bare monoclinic HfO₂(-111)", "note": "0.8 per nm²; F bonded to the surface's Hf at 2.63 Å; its class is unchecked against measurements", "r²SCAN+rVV10": -0.45, "rev-vdW-DF2": -0.28, "RPBE-D3": -0.21, "HSE06-D3": -0.39, "ωB97M-V": -0.44}], "agreement": {"margin": 0.05, "all methods": {"on_each_member's_sign": {"agree": 13, "disagree": 0}, "on_each_pair's_order": {"agree": 13, "disagree": 3, "too_close_to_tell": 62}}, "rev-vdW-DF2 against r²SCAN+rVV10": {"on_each_member's_sign": {"agree": 13, "disagree": 0}, "on_each_pair's_order": {"agree": 36, "disagree": 0, "too_close_to_tell": 42}, "mean_difference": 0.149, "mean_absolute_difference_as_percent_of_the_mean_size": 37.1, "mean_absolute_difference_in_changes_between_members_as_percent_of_their_mean_size": 47.4}, "RPBE-D3 against r²SCAN+rVV10": {"on_each_member's_sign": {"agree": 13, "disagree": 0}, "on_each_pair's_order": {"agree": 17, "disagree": 3, "too_close_to_tell": 58}, "mean_difference": 0.173, "mean_absolute_difference_as_percent_of_the_mean_size": 43.0, "mean_absolute_difference_in_changes_between_members_as_percent_of_their_mean_size": 91.0}, "HSE06-D3 against r²SCAN+rVV10": {"on_each_member's_sign": {"agree": 13, "disagree": 0}, "on_each_pair's_order": {"agree": 37, "disagree": 0, "too_close_to_tell": 41}, "mean_difference": 0.0438, "mean_absolute_difference_as_percent_of_the_mean_size": 13.6, "mean_absolute_difference_in_changes_between_members_as_percent_of_their_mean_size": 50.6}, "ωB97M-V against r²SCAN+rVV10": {"on_each_member's_sign": {"agree": 13, "disagree": 0}, "on_each_pair's_order": {"agree": 51, "disagree": 0, "too_close_to_tell": 27}, "mean_difference": 0.02, "mean_absolute_difference_as_percent_of_the_mean_size": 5.7, "mean_absolute_difference_in_changes_between_members_as_percent_of_their_mean_size": 23.1}}}]}